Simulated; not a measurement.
{"series": "The ideal strength of diamond-cubic crystals in tension along [1 0 0]", "what_changes": "the crystal", "about": "These values are gathered from the members' own records, and the series may have further members that aren't given here. A pair of members is compared in the methods that have both. The methods disagree on it if two put it in opposite orders, each by more than any stated margin, and it's otherwise too close to tell if one is within that margin. Signs are counted likewise. A percentage is null where the mean size is within the margin. Agreement between methods doesn't show that they're right.", "quantities": [{"quantity": "the peak stress, in GPa", "methods_and_checks": ["The ideal strength is the first peak of the true stress against the engineering strain, along a path that keeps the cell's periodicity and the symmetry that the load leaves. It is an upper bound for a crystal with no defects, and real ones usually fail far below it. Each functional followed its own path in VASP 6.6.1 (a patched build), but any value of HSE06's is an estimate from a single point. On the cases calculated so far, the main method missed its check against published measurements, most of them taken from abstracts or at second hand: the limit in tension should be at least the strength of the best whiskers, nanowires and sheets, and was 2.4 times that at the median of 31 axes. But it was over 10% below in 5, mostly fcc metals along [1 1 0], whose measurements are themselves doubtful. Over all, the order was right in 84% of the pairs whose measurements differ by over 30%."], "members": [{"member": "diamond-cubic C", "r2SCAN": 214.0, "PBEsol": 214.5, "RPBE": 195.7, "HSE06": 227.7}, {"member": "diamond-cubic Si", "note": "HSE06's estimate is rough, since on its coarser k-mesh the same estimate of r²SCAN's own stress is 9% off.", "r2SCAN": 30.6, "PBEsol": 25.7, "RPBE": 25.9, "HSE06": 31.1}, {"member": "diamond-cubic Ge", "note": "HSE06's estimate is rough, since on its coarser k-mesh the same estimate of r²SCAN's own stress is 14% off.", "r2SCAN": 18.1, "PBEsol": 15.4, "RPBE": 13.4, "HSE06": 18.8}], "agreement": {"margin": 0.2, "all methods": {"on_each_member's_sign": {"agree": 3, "disagree": 0}, "on_each_pair's_order": {"agree": 3, "disagree": 0}}, "PBEsol against r2SCAN": {"on_each_member's_sign": {"agree": 3, "disagree": 0}, "on_each_pair's_order": {"agree": 3, "disagree": 0}, "mean_difference": -2.37, "mean_absolute_difference_as_percent_of_the_mean_size": 3.1, "mean_absolute_difference_in_changes_between_members_as_percent_of_their_mean_size": 2.8}, "RPBE against r2SCAN": {"on_each_member's_sign": {"agree": 3, "disagree": 0}, "on_each_pair's_order": {"agree": 3, "disagree": 0}, "mean_difference": -9.23, "mean_absolute_difference_as_percent_of_the_mean_size": 10.5, "mean_absolute_difference_in_changes_between_members_as_percent_of_their_mean_size": 6.9}, "HSE06 against r2SCAN": {"on_each_member's_sign": {"agree": 3, "disagree": 0}, "on_each_pair's_order": {"agree": 3, "disagree": 0}, "mean_difference": 4.97, "mean_absolute_difference_as_percent_of_the_mean_size": 5.7, "mean_absolute_difference_in_changes_between_members_as_percent_of_their_mean_size": 6.7}}}, {"quantity": "the strain at the peak, in per cent", "methods_and_checks": ["The ideal strength is the first peak of the true stress against the engineering strain, along a path that keeps the cell's periodicity and the symmetry that the load leaves. It is an upper bound for a crystal with no defects, and real ones usually fail far below it. Each functional followed its own path in VASP 6.6.1 (a patched build), but any value of HSE06's is an estimate from a single point. On the cases calculated so far, the main method missed its check against published measurements, most of them taken from abstracts or at second hand: the limit in tension should be at least the strength of the best whiskers, nanowires and sheets, and was 2.4 times that at the median of 31 axes. But it was over 10% below in 5, mostly fcc metals along [1 1 0], whose measurements are themselves doubtful. Over all, the order was right in 84% of the pairs whose measurements differ by over 30%."], "members": [{"member": "diamond-cubic C", "r2SCAN": 37.5, "PBEsol": 37.5, "RPBE": 37.5}, {"member": "diamond-cubic Si", "note": "HSE06's estimate is rough, since on its coarser k-mesh the same estimate of r²SCAN's own stress is 9% off.", "r2SCAN": 27.5, "PBEsol": 25.0, "RPBE": 27.5}, {"member": "diamond-cubic Ge", "note": "HSE06's estimate is rough, since on its coarser k-mesh the same estimate of r²SCAN's own stress is 14% off.", "r2SCAN": 25.0, "PBEsol": 23.7, "RPBE": 25.0}], "agreement": {"margin": 2.0, "all methods": {"on_each_member's_sign": {"agree": 3, "disagree": 0}, "on_each_pair's_order": {"agree": 2, "disagree": 0, "too_close_to_tell": 1}}, "PBEsol against r2SCAN": {"on_each_member's_sign": {"agree": 3, "disagree": 0}, "on_each_pair's_order": {"agree": 2, "disagree": 0, "too_close_to_tell": 1}, "mean_difference": -1.27, "mean_absolute_difference_as_percent_of_the_mean_size": 4.2, "mean_absolute_difference_in_changes_between_members_as_percent_of_their_mean_size": 20.0}, "RPBE against r2SCAN": {"on_each_member's_sign": {"agree": 3, "disagree": 0}, "on_each_pair's_order": {"agree": 3, "disagree": 0}, "mean_difference": 0.0, "mean_absolute_difference_as_percent_of_the_mean_size": 0.0, "mean_absolute_difference_in_changes_between_members_as_percent_of_their_mean_size": 0.0}}}]}